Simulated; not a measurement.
{"formula": "Fr2ThI6", "space_group": "Fm-3m", "property": "orbital make-up of the electronic states", "method": {"name": "r²SCAN+rVV10, with Löwdin's projections of the states", "program": "our DFT code", "known_error": "In our tests on 61 crystals, our DFT code and VASP agreed within 0.05 eV on a centre and 1 point on a share nine times in ten, but another choice of orbitals often changes a share by 10 to 60% of itself, and typically moves a centre by 0.1 eV, or by 0.3 for an early metal's d and 0.7 for a metal's p."}, "notes": ["Our DFT code projects the states on free atoms' orbitals, made orthogonal by Löwdin's method, and our own script averages over energy, so counts and shares are approximate.", "A shell's centre is the mean energy of the middle 80% of its filled states, over all its element's atoms, and its marks are the means around their 10% and 90% points. Its count includes its share of the bonds, so a formally empty shell has one too.", "Energies are from the valence-band top, and states are counted down to −12 eV, or −17 for Th 6d and I 5p. A shell may have gaps between its marks, so its centre is a mean and needn't be a level. Weight in a distant band can pull a mark far out, and the centre too.", "The shares of the highest filled and the lowest empty state are means over any states that are degenerate with them. Those within 0.3 eV can differ, since a flatter band nearby can outweigh that state.", "In reality the 5f states of Th are much changed by spin–orbit coupling and by correlation, which are left out, so their figures are only a rough guide.", "The rest of the states lies in shells that aren't named, such as most elements' outer s, or in no orbital, as between the atoms. Most metals' empty p shells aren't projected on, so their neighbours' counts and shares take in part of that weight.", "The d shell of Th is wide enough to take in part of the neighbours' states, so its weight in the filled states can be too high.", "The f shell of Th is empty in the free atom, so its count is mixed in from other states, and its weight in the filled states depends much on the projection.", "r²SCAN puts the empty f levels of Th too low, so their share of the lowest empty states can be too high.", "These states are calculated without spin–orbit coupling, which would split I 5p, Th 5f and Th 6d.", "The remaining notes are on the crystal's structure and ground state.", "Nearly all the compounds of Fr from which the hull is built are copies of like elements' compounds, so a missing competing phase is likelier than usual.", "The gap of a halide in r²SCAN+rVV10 is typically 25 to 35% too narrow, by our tests.", "With spin–orbit coupling a gap in r²SCAN+rVV10 is usually too narrow, so it needn't be nearer the real one than the gap without."], "values": {"filled_shells": {"Th 6d": {"electrons_per_atom": 2.3, "centre_eV": null, "lower_mark_eV": null, "upper_mark_eV": -1.2}, "Th 5f": {"electrons_per_atom": 0.7, "centre_eV": -0.73, "lower_mark_eV": -2.7, "upper_mark_eV": -0.4}, "I 5p": {"electrons_per_atom": 5.4, "centre_eV": -1.19, "lower_mark_eV": -2.2, "upper_mark_eV": -0.3}}, "shares_within_0.3_eV_of_the_valence_band_top_percent": {"I 5p": 98, "Th 5f": 1, "the rest": 1}, "shares_within_0.3_eV_of_the_conduction_band_bottom_percent": {"Th 5f": 77, "Th 6d": 14, "I 5p": 4, "the rest": 5}, "shares_of_the_highest_filled_state_percent": {"I 5p": 100}, "shares_of_the_lowest_empty_state_percent": {"Th 6d": 53, "Th 5f": 28, "I 5p": 8, "the rest": 12}}, "structure": {"cell": {"a": 11.993}, "sites": [["Fr", "8c", 0.25, 0.25, 0.25], ["Th", "4a", 0, 0, 0], ["I", "24e", 0.2552, 0, 0]], "relaxed_in": "r²SCAN+rVV10", "starting_structure": "a guess, made by putting other elements into another crystal's structure, with its cell estimated from like compounds, by learned potentials and a fit to DFT's volumes"}, "ground_state": {"method": "r²SCAN+rVV10", "program": "our DFT code", "energy_above_hull_meV_per_atom": 0, "magnetic_order": "none"}, "notes_on_the_results": {"notes": ["Part of Th 6d lies far down, among the s bands, which pull its lower mark down to −10.9 eV, and can pull its centre too, which comes out at −2.69 eV, so neither is given as a value."]}, "run_times": {"this_property": ["Our DFT code, r²SCAN+rVV10 single point with density of states (9 atoms, 4×4×4 k-mesh, 8×8×8 k-mesh for the density of states): 31 s on 16 vCPUs (Intel Xeon)."]}}